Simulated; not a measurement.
{"series": "Ordered monolayers: R = 11-aminoundecyl; bare α-Al₂O₃(0001); 2.56 molecules per nm²", "what_changes": "the head", "about": "These values are gathered from the members' own records, and the series may have further members that aren't given here. A pair of members is compared in the methods that have both. The methods disagree on it if two put it in opposite orders, each by more than any stated margin, and it's otherwise too close to tell if one is within that margin. Signs are counted likewise. A percentage is null where the mean size is within the margin. Agreement between methods doesn't show that they're right.", "quantities": [{"quantity": "the energy of the equation, per molecule, in eV", "methods_and_checks": ["Plane-wave PAW DFT in VASP 6.6.1, at 0 K with no vibrations. rev-vdW-DF2 relaxed the structures, and r²SCAN+rVV10, optB88-vdW and BEEF-vdW are single points on those. These calculations missed our marks against measured monolayers, as their changes of work function are off by 69 to 87%, mostly too negative, and their energies are unchecked. A second, harder search of 55 random layers found a packing over 0.1 eV lower for 3 of them, by up to 0.3 eV (16%). It moved their changes of work function, which depend strongly on the packing, by about 0.14 eV (12%) on average, and by up to 1.6 eV."], "members": [{"member": "R–COOH → RCOO* + H*", "rev-vdW-DF2": -3.06, "r²SCAN+rVV10": -3.13, "optB88-vdW": -3.51, "BEEF-vdW": -2.88}, {"member": "R–PO(OH)₂ → RPO₃H* + H*", "note": "Protons moved as it relaxed. In each cell the molecules have given 2 to the face, where by the equation they give 1. The values are of the relaxed structure. One of the face's Al has moved by 2.0 Å under the layer, and the values include that change of the face.", "rev-vdW-DF2": -5.15, "r²SCAN+rVV10": -5.45, "optB88-vdW": -5.67, "BEEF-vdW": -4.71}, {"member": "R–SH → RS* + H*", "rev-vdW-DF2": -2.33, "r²SCAN+rVV10": -2.41, "optB88-vdW": -2.78, "BEEF-vdW": -1.98}], "agreement": {"margin": 0.1, "all methods": {"on_each_member's_sign": {"agree": 3, "disagree": 0}, "on_each_pair's_order": {"agree": 3, "disagree": 0}}, "r²SCAN+rVV10 against rev-vdW-DF2": {"on_each_member's_sign": {"agree": 3, "disagree": 0}, "on_each_pair's_order": {"agree": 3, "disagree": 0}, "mean_difference": -0.15, "mean_absolute_difference_as_percent_of_the_mean_size": 4.3, "mean_absolute_difference_in_changes_between_members_as_percent_of_their_mean_size": 8.2}, "optB88-vdW against rev-vdW-DF2": {"on_each_member's_sign": {"agree": 3, "disagree": 0}, "on_each_pair's_order": {"agree": 3, "disagree": 0}, "mean_difference": -0.473, "mean_absolute_difference_as_percent_of_the_mean_size": 13.5, "mean_absolute_difference_in_changes_between_members_as_percent_of_their_mean_size": 2.5}, "BEEF-vdW against rev-vdW-DF2": {"on_each_member's_sign": {"agree": 3, "disagree": 0}, "on_each_pair's_order": {"agree": 3, "disagree": 0}, "mean_difference": 0.323, "mean_absolute_difference_as_percent_of_the_mean_size": 9.2, "mean_absolute_difference_in_changes_between_members_as_percent_of_their_mean_size": 9.2}}}, {"quantity": "the change of work function, in eV", "methods_and_checks": ["Plane-wave PAW DFT in VASP 6.6.1, at 0 K with no vibrations. rev-vdW-DF2 relaxed the structures, and r²SCAN+rVV10, optB88-vdW and BEEF-vdW are single points on those. These calculations missed our marks against measured monolayers, as their changes of work function are off by 69 to 87%, mostly too negative, and their energies are unchecked. A second, harder search of 55 random layers found a packing over 0.1 eV lower for 3 of them, by up to 0.3 eV (16%). It moved their changes of work function, which depend strongly on the packing, by about 0.14 eV (12%) on average, and by up to 1.6 eV."], "members": [{"member": "R–COOH → RCOO* + H*", "rev-vdW-DF2": -0.88, "r²SCAN+rVV10": -0.85, "optB88-vdW": -0.87, "BEEF-vdW": -0.8}, {"member": "R–PO(OH)₂ → RPO₃H* + H*", "note": "Protons moved as it relaxed. In each cell the molecules have given 2 to the face, where by the equation they give 1. The values are of the relaxed structure. One of the face's Al has moved by 2.0 Å under the layer, and the values include that change of the face.", "rev-vdW-DF2": -0.13, "r²SCAN+rVV10": -0.05, "optB88-vdW": -0.12, "BEEF-vdW": -0.05}, {"member": "R–SH → RS* + H*", "rev-vdW-DF2": -0.22, "r²SCAN+rVV10": -0.13, "optB88-vdW": -0.2, "BEEF-vdW": -0.12}], "agreement": {"margin": 0.3, "all methods": {"on_each_member's_sign": {"agree": 1, "disagree": 0, "too_close_to_tell": 2}, "on_each_pair's_order": {"agree": 2, "disagree": 0, "too_close_to_tell": 1}}, "r²SCAN+rVV10 against rev-vdW-DF2": {"on_each_member's_sign": {"agree": 1, "disagree": 0, "too_close_to_tell": 2}, "on_each_pair's_order": {"agree": 2, "disagree": 0, "too_close_to_tell": 1}, "mean_difference": 0.0667, "mean_absolute_difference_as_percent_of_the_mean_size": 16.3, "mean_absolute_difference_in_changes_between_members_as_percent_of_their_mean_size": 8.0}, "optB88-vdW against rev-vdW-DF2": {"on_each_member's_sign": {"agree": 1, "disagree": 0, "too_close_to_tell": 2}, "on_each_pair's_order": {"agree": 2, "disagree": 0, "too_close_to_tell": 1}, "mean_difference": 0.0133, "mean_absolute_difference_as_percent_of_the_mean_size": 3.3, "mean_absolute_difference_in_changes_between_members_as_percent_of_their_mean_size": 1.3}, "BEEF-vdW against rev-vdW-DF2": {"on_each_member's_sign": {"agree": 1, "disagree": 0, "too_close_to_tell": 2}, "on_each_pair's_order": {"agree": 2, "disagree": 0, "too_close_to_tell": 1}, "mean_difference": 0.0867, "mean_absolute_difference_as_percent_of_the_mean_size": 21.1, "mean_absolute_difference_in_changes_between_members_as_percent_of_their_mean_size": 2.7}}}]}